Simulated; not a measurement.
{"material": "amorphous Si₇₂Mg₂₈ oxynitride with 21% N", "family": "silicate, aluminate and oxynitride glasses", "design": {"Al": 0, "Mg": 28, "Sr": 0, "La": 0, "Y": 0, "Sc": 0, "Ta": 0, "Ti": 0, "nitrogen": 21}, "nominal_atomic_percent": {"Si": 28.16, "Mg": 10.95, "O": 48.1, "N": 12.79}, "method": "One small cell of this glass, which a learned potential quenched from the melt. r²SCAN in the DFT code relaxed the atoms without spin, in a cell whose volume the potential had set, and HSE06 was run on the result. A gap lies between a cell's highest filled and lowest empty levels at Γ, so tail and defect states count. The formation energy is from the elements' crystals and O₂ and N₂ molecules, with no correction. The quench is many orders of magnitude faster than any real melt's, and the glass has no hydrogen or pores, so a deposited film may be denser or lighter. This composition may crystallise, unmix or lose nitrogen when it is really melted.", "check_against_measurements": "None of these values has been checked against measurements.", "atoms_in_the_cell": {"Mg": 9, "N": 10, "O": 38, "Si": 22}, "shows_crystalline_order": false, "formation_energy_ev_per_atom": -2.485, "r2scan_gap_ev": 3.38, "hse06_gap_ev": 4.305, "relaxation": {"converged": true, "steps": 6, "energy_change_ev": -0.075, "largest_force_left_ev_per_angstrom": 0.023}, "structure_from_the_learned_potential": {"cubic_cell_side_angstrom": 10.006, "positions_angstrom": {"Mg": [[8.624, 5.5, 5.246], [5.857, 5.804, 4.594], [1.506, 3.473, 6.398], [0.686, 7.977, 5.446], [4.313, 5.241, 1.692], [3.552, 0.416, 3.859], [3.506, 3.982, 8.652], [3.387, 9.024, 7.479], [3.66, 6.136, 6.754]], "N": [[9.61, 9.909, 9.274], [4.208, 8.54, 3.325], [9.366, 5.009, 8.725], [4.903, 1.813, 0.922], [1.643, 7.582, 3.74], [6.969, 0.013, 0.332], [5.668, 7.474, 0.781], [5.756, 2.092, 6.253], [2.344, 1.301, 2.297], [8.456, 7.535, 0.185]], "O": [[9.424, 0.77, 1.767], [6.786, 6.204, 8.68], [9.784, 0.231, 6.524], [0.729, 7.363, 8.682], [1.011, 5.539, 2.184], [3.149, 2.634, 7.169], [7.335, 8.564, 2.591], [4.767, 0.666, 8.386], [3.136, 6.934, 1.51], [7.485, 3.387, 7.781], [3.998, 6.168, 4.762], [3.836, 0.367, 5.885], [0.263, 3.081, 2.382], [9.01, 9.019, 4.538], [0.515, 1.134, 4.158], [6.048, 5.377, 2.72], [0.868, 8.123, 1.146], [0.127, 2.414, 7.816], [0.625, 4.301, 4.754], [6.503, 9.522, 5.039], [8.68, 4.964, 3.237], [1.926, 5.162, 7.541], [7.789, 4.928, 0.769], [5.467, 1.418, 3.646], [4.979, 4.56, 7.156], [7.358, 7.017, 4.801], [6.984, 4.443, 5.458], [9.86, 6.478, 6.42], [1.935, 0.185, 8.012], [4.146, 3.414, 2.492], [2.716, 7.894, 5.995], [2.618, 3.228, 0.197], [4.153, 9.408, 0.591], [8.559, 2.371, 9.852], [7.0, 3.032, 2.353], [4.536, 5.255, 9.777], [8.005, 1.531, 4.85], [4.411, 7.382, 8.169]], "Si": [[4.288, 1.501, 6.943], [8.892, 3.313, 8.567], [7.465, 8.48, 4.2], [3.25, 2.351, 1.337], [7.38, 4.62, 2.277], [0.689, 1.52, 2.54], [9.97, 8.282, 9.809], [4.295, 8.172, 1.669], [5.303, 6.596, 9.287], [5.265, 0.465, 9.98], [9.299, 0.565, 5.016], [3.21, 7.575, 4.389], [1.574, 7.083, 2.174], [7.131, 8.37, 0.975], [6.281, 3.691, 6.701], [6.409, 1.145, 5.007], [5.513, 2.439, 2.356], [0.504, 5.981, 7.829], [0.455, 0.683, 7.974], [0.284, 4.462, 3.181], [8.124, 5.947, 9.572], [8.588, 0.816, 0.337]]}}, "structure_relaxed_by_dft": {"cubic_cell_side_angstrom": 10.006, "positions_angstrom": {"Mg": [[8.625, 5.511, 5.249], [5.859, 5.829, 4.586], [1.537, 3.492, 6.367], [0.704, 7.988, 5.465], [4.317, 5.255, 1.705], [3.586, 0.394, 3.843], [3.487, 3.989, 8.672], [3.406, 9.023, 7.478], [3.66, 6.134, 6.754]], "N": [[9.624, 9.909, 9.28], [4.207, 8.511, 3.327], [9.354, 5.006, 8.713], [4.895, 1.82, 0.911], [1.635, 7.565, 3.746], [6.973, 0.002, 0.349], [5.666, 7.455, 0.778], [5.74, 2.114, 6.251], [2.351, 1.306, 2.315], [8.452, 7.522, 0.164]], "O": [[9.423, 0.765, 1.767], [6.771, 6.19, 8.652], [9.856, 0.199, 6.514], [0.736, 7.365, 8.675], [1.018, 5.519, 2.181], [3.143, 2.641, 7.176], [7.366, 8.528, 2.581], [4.769, 0.679, 8.384], [3.13, 6.931, 1.516], [7.49, 3.379, 7.775], [3.987, 6.143, 4.77], [3.813, 0.38, 5.885], [0.27, 3.075, 2.37], [9.009, 9.034, 4.531], [0.519, 1.142, 4.165], [6.046, 5.407, 2.722], [0.847, 8.108, 1.152], [0.124, 2.4, 7.812], [0.6, 4.305, 4.748], [6.507, 9.539, 5.013], [8.672, 4.977, 3.224], [1.915, 5.159, 7.529], [7.747, 4.931, 0.748], [5.493, 1.432, 3.644], [4.976, 4.557, 7.2], [7.363, 7.035, 4.809], [6.973, 4.479, 5.48], [9.867, 6.482, 6.426], [1.966, 0.194, 8.037], [4.145, 3.419, 2.486], [2.73, 7.903, 5.988], [2.594, 3.219, 0.196], [4.149, 9.409, 0.592], [8.555, 2.355, 9.842], [6.997, 3.055, 2.356], [4.53, 5.252, 9.794], [8.025, 1.544, 4.903], [4.407, 7.371, 8.164]], "Si": [[4.273, 1.51, 6.935], [8.893, 3.302, 8.561], [7.47, 8.488, 4.195], [3.237, 2.359, 1.339], [7.369, 4.641, 2.27], [0.694, 1.515, 2.549], [9.968, 8.271, 9.805], [4.292, 8.169, 1.671], [5.292, 6.581, 9.278], [5.263, 0.463, 9.98], [9.308, 0.563, 5.032], [3.203, 7.551, 4.394], [1.568, 7.07, 2.176], [7.126, 8.345, 0.97], [6.272, 3.712, 6.712], [6.423, 1.164, 5.017], [5.511, 2.45, 2.347], [0.506, 5.978, 7.829], [0.483, 0.675, 7.983], [0.267, 4.455, 3.17], [8.101, 5.941, 9.548], [8.584, 0.81, 0.341]]}}, "run_times": ["a learned potential's quench at 7 K/ps in LAMMPS, 4 melts to a run, 4 runs (399 to 404 atoms): 4,891 to 6,106 s each on 4 vCPUs (AMD EPYC).", "a learned potential's quench of 6 small cells in LAMMPS (79 atoms): 407 s on 4 vCPUs (AMD EPYC).", "r²SCAN relaxation, 6 runs (77 to 79 atoms): 17 to 69 s each on 16 vCPUs (AMD EPYC, Intel Xeon).", "r²SCAN single point, 6 runs (77 to 79 atoms): 5 to 11 s each on 16 vCPUs (AMD EPYC).", "HSE06 single point, 6 runs (77 to 79 atoms): 11 to 23 s each on 16 vCPUs (AMD EPYC, Intel Xeon)."]}